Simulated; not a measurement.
{"material": "F-43m GaN(110) on P2₁/c LaTaO₄(100)", "family": "junctions of semiconductors and insulators", "design": {"substrate": "LaTaO4", "film": "GaN F-43m", "fit": 1}, "method": "One abrupt interface between two stoichiometric slabs in vacuum, at 0 K, with the film strained to the substrate. Indices are on the axes of each space group's standard setting. Each crystal was relaxed beforehand in r²SCAN+rVV10 in VASP. The learned potential PET-MAD ranked its faces and endings, and with D3 chose the arrangement, and but for magnetic metals and some other magnets set the film's thinning and inner displacements and each slab's far face, which DFT holds as they are. r²SCAN+rVV10 in our DFT code (PAW, 480 eV, dipole correction) relaxed up to 6 Å on each side of the interface, and the same atoms of each slab alone, for up to three pairs of endings. The values are those of the pair with the highest work of separation less the cost of its two cuts, which is the potential's less what the bare slabs gain in DFT. Band edges are those of the unstrained bulk crystals in HSE06, plus any spin–orbit shift from r²SCAN in VASP, lined up by the atoms' potentials in each slab's middle, and followed to the interface along any field there.", "check_against_measurements": {"summary": "The valence offsets were compared with published measurements on 103 pairs, whatever face was measured, and the conduction offsets on 40, many of them derived from measured gaps. They were 0.91 and 0.93 eV off (root mean square). Half of the valence offsets were within 0.38 eV, but 19 missed by over 1 eV, and the worst by 3.9 eV. Sorted afterwards, those with a face that is said to be made neutral by a partly filled plane, or with a warning of a field, did no better than predicting no change, and those with a gap of over 6 eV were about 1.2 eV off. The work and the dipole are unchecked. About a fifth of the library was added after this comparison: most of its magnets, ordered alloys and semimetals, every crystal of over 24 atoms, and those with Pr, Nd or a noble gas.", "properties": {"valence offset": {"bar": "missed, with a mean error in a change of 0.92 eV, against a bar of 0.35 and 1.76 for predicting no change", "least_change_taken_as_resolved": "0.95 eV"}, "conduction offset": {"bar": "missed, with a mean error in a change of 0.70 eV, against a bar of 0.35 and 1.42 for predicting no change", "least_change_taken_as_resolved": "0.95 eV"}}}, "known_limit": "Our DFT code often warns that a k-mesh, which is shifted off Γ, lacks the crystal's symmetry. For 107 bulk crystals with that warning, the HSE06 gaps were within 0.1 eV of VASP's. Its effect on the slabs is untested.", "warnings": ["Nothing tests how far the two crystals would react in time, or whether this interface could be grown. Other faces, endings or oxygen contents can give very different values."], "substrate": {"formula": "LaTaO4", "space_group": "P2_1/c", "lattice_lengths_A": [7.617, 5.561, 7.799], "face": "(100)", "cells_in_the_ending": 1, "outer_planes_before_relaxing": "La₂O₂, O₂ at 0.3 Å, Ta₂O₂ at 1.6 Å, O₂ at 2.5 Å", "on_the_relaxed_bare_face": "each element's outermost atom lies at a depth of 0.0 Å for O, 0.6 Å for La and 1.4 Å for Ta", "hse06_gap_eV": 5.0, "r2scan_rvv10_gap_without_spin_orbit_coupling_eV": 3.98, "spin_orbit_coupling_included": true, "bare_ionisation_energy_eV": 7.08, "bare_electron_affinity_eV": 2.08}, "film": {"formula": "GaN", "space_group": "F-43m", "lattice_lengths_A": [4.497, 4.497, 4.497], "face": "(110)", "cells_in_the_ending": 1, "outer_planes_before_relaxing": "GaN, GaN at 1.6 Å", "on_the_relaxed_bare_face": "each element's outermost atom lies at a depth of 0.0 Å for N and 0.2 Å for Ga", "note": "The lattice lengths are the unstrained crystal's, and the bare levels the strained film's.", "hse06_gap_eV": 3.0, "r2scan_rvv10_gap_without_spin_orbit_coupling_eV": 2.14, "spin_orbit_coupling_included": true, "bare_ionisation_energy_eV": 6.67, "bare_electron_affinity_eV": 3.67}, "fit": "3 cells of GaN(110) on 1 of LaTaO₄(100), with [1-1-2] along [010], in 43.4 Å² and 144 atoms; the film is strained by +1.0% and +0.1% in the plane and −0.2% along its normal", "values": {"valence_offset_eV": 1.57, "conduction_offset_eV": -0.43, "work_of_separation_J_per_m2": 1.2, "shortest_distance_across_A": 1.95, "interface_dipole_eV": 1.15, "alignment": "straddling (type I), with the lower conduction edge in GaN and the higher valence edge in GaN"}, "standard_errors": {}, "definitions": {"valence_offset_eV": "The film's valence edge less the substrate's.", "conduction_offset_eV": "The film's conduction edge less the substrate's.", "work_of_separation_J_per_m2": "The energy to part the interface into two relaxed slabs, with the film still strained.", "shortest_distance_across_A": "The shortest distance between an atom of the substrate and one of the film.", "interface_dipole_eV": "How far joining raises the film's levels against the substrate's, from where a common vacuum level puts them."}, "search": ["the learned potential PET-MAD, with D3's dispersion, relaxed 32 placings, and has a work of separation of 1.24 J/m² for this one", "LaTaO₄ ends, before relaxing and in one cell of its face, in La₂O₂, O₂ at 0.3 Å, Ta₂O₂ at 1.6 Å, O₂ at 2.5 Å", "GaN ends, before relaxing and in one cell of its face, in GaN, GaN at 1.6 Å"], "other_endings": [], "bonding": "shortest distance across 1.95 Å (Ga–O, the film's atom first); contacts within 1.17 times their covalent radii and 0.7 Å of both atoms' shortest: Ga–O 4.6 per nm² at 1.95–1.98 Å, N–La 4.6 per nm² at 2.53–2.78 Å, Ga–La 2.3 per nm² at 3.06 Å", "structure": {"cell_A": [[5.561, 0.0, 0.0], [0.0, 7.799, 0.0], [0.0, 0.0, 53.76]], "symbols": "O O La La O O Ta Ta O O O O O O O O Ta Ta O O La La O O O O La La O O Ta Ta O O O O O O O O Ta Ta O O La La O O O O La La O O Ta Ta O O O O O O O O Ta Ta O O La La O O Ga N Ga N Ga N Ga N Ga N Ga N Ga N Ga N Ga N Ga N Ga N Ga N Ga N Ga N Ga N Ga N Ga N Ga N Ga N Ga N Ga N Ga N Ga N Ga N Ga N Ga N Ga N Ga N Ga N Ga N Ga N Ga N Ga N Ga N Ga N Ga N", "substrate_atoms": 72, "positions_from_the_learned_potential_A": [[0.04, 1.83, 6.87], [2.74, 5.72, 6.87], [4.11, 3.58, 7.49], [4.24, 7.48, 7.49], [2.84, 1.55, 7.19], [5.5, 5.45, 7.19], [1.31, 1.71, 8.3], [1.47, 5.61, 8.3], [0.97, 7.57, 8.39], [1.81, 3.67, 8.4], [3.23, 6.16, 9.32], [5.11, 2.25, 9.32], [2.34, 1.47, 10.03], [0.44, 5.38, 10.03], [4.64, 0.03, 10.92], [3.71, 3.93, 10.93], [4.27, 5.82, 10.94], [4.07, 1.92, 10.94], [2.84, 6.1, 12.2], [5.51, 2.2, 12.2], [1.51, 4.0, 12.25], [1.27, 0.1, 12.25], [5.47, 5.78, 12.55], [2.87, 1.88, 12.55], [0.09, 0.25, 14.3], [2.69, 4.15, 14.3], [4.05, 2.03, 14.59], [4.29, 5.93, 14.59], [2.73, 7.74, 14.64], [0.06, 3.84, 14.64], [1.3, 0.18, 15.9], [1.48, 4.08, 15.9], [0.92, 6.01, 15.91], [1.86, 2.11, 15.91], [3.25, 4.61, 16.75], [5.09, 0.71, 16.75], [2.31, 7.71, 17.56], [0.47, 3.81, 17.56], [4.64, 6.32, 18.4], [3.7, 2.42, 18.4], [4.26, 4.35, 18.41], [4.08, 0.45, 18.41], [2.84, 4.59, 19.67], [5.51, 0.69, 19.67], [1.51, 2.49, 19.72], [1.27, 6.39, 19.72], [5.47, 4.27, 20.01], [2.87, 0.37, 20.01], [0.09, 6.54, 21.76], [2.69, 2.64, 21.76], [4.05, 0.52, 22.06], [4.29, 4.42, 22.06], [2.73, 6.23, 22.11], [0.06, 2.33, 22.11], [1.31, 6.46, 23.39], [1.48, 2.56, 23.36], [0.98, 4.49, 23.38], [1.84, 0.6, 23.35], [3.33, 2.98, 24.12], [5.07, 6.97, 24.19], [2.33, 6.28, 25.05], [0.47, 2.26, 25.04], [4.77, 4.8, 25.73], [3.66, 0.89, 25.97], [4.25, 2.98, 25.84], [4.12, 6.82, 25.91], [2.64, 3.25, 26.73], [0.14, 7.12, 26.92], [1.52, 1.23, 27.03], [1.17, 5.01, 27.21], [5.27, 2.79, 27.57], [3.18, 6.15, 27.55], [2.89, 3.36, 46.66], [4.54, 2.57, 46.89], [5.5, 3.24, 45.34], [1.77, 2.58, 45.3], [2.72, 3.23, 43.69], [2.71, 5.19, 43.72], [5.49, 3.23, 42.13], [1.77, 2.58, 42.13], [2.71, 3.23, 40.55], [2.7, 5.18, 40.55], [1.78, 0.63, 38.96], [1.77, 2.58, 38.96], [2.71, 3.23, 37.37], [4.55, 2.58, 37.37], [5.49, 3.23, 35.79], [1.77, 2.58, 35.79], [2.71, 3.24, 34.2], [2.71, 5.19, 34.18], [5.49, 3.24, 32.62], [1.78, 2.59, 32.6], [2.71, 3.27, 30.97], [2.74, 5.2, 30.9], [5.49, 3.2, 29.49], [1.71, 2.49, 29.46], [4.74, 0.76, 46.66], [0.83, 7.77, 46.89], [1.79, 0.64, 45.34], [3.62, 7.77, 45.3], [4.57, 0.63, 43.69], [4.56, 2.59, 43.72], [1.78, 0.63, 42.13], [3.63, 7.78, 42.13], [4.56, 0.63, 40.55], [4.55, 2.58, 40.55], [3.63, 5.83, 38.96], [3.63, 7.78, 38.96], [4.56, 0.63, 37.37], [0.85, 7.78, 37.37], [1.78, 0.63, 35.79], [3.63, 7.78, 35.79], [4.56, 0.63, 34.23], [4.56, 2.58, 34.2], [1.79, 0.63, 32.74], [3.63, 7.78, 32.66], [4.59, 0.66, 31.1], [4.53, 2.59, 31.04], [2.0, 0.72, 29.98], [3.65, 0.08, 29.56], [1.04, 5.96, 46.66], [2.69, 5.17, 46.89], [3.65, 5.84, 45.34], [5.47, 5.18, 45.3], [0.86, 5.83, 43.69], [0.86, 7.79, 43.72], [3.63, 5.83, 42.13], [5.48, 5.18, 42.13], [0.85, 5.83, 40.55], [0.85, 7.78, 40.55], [5.49, 3.23, 38.96], [5.48, 5.18, 38.96], [0.85, 5.83, 37.37], [2.7, 5.18, 37.37], [3.63, 5.83, 35.79], [5.48, 5.18, 35.79], [0.85, 5.82, 34.2], [0.83, 7.77, 34.25], [3.64, 5.83, 32.57], [5.49, 5.18, 32.6], [0.87, 5.78, 30.99], [0.81, 7.72, 31.17], [3.83, 6.02, 29.39], [5.52, 5.14, 29.41]], "relaxed_positions_A": [[0.04, 1.83, 6.87], [2.74, 5.72, 6.87], [4.11, 3.58, 7.49], [4.24, 7.48, 7.49], [2.84, 1.55, 7.19], [5.5, 5.45, 7.19], [1.31, 1.71, 8.3], [1.47, 5.61, 8.3], [0.97, 7.57, 8.39], [1.81, 3.67, 8.4], [3.23, 6.16, 9.32], [5.11, 2.25, 9.32], [2.34, 1.47, 10.03], [0.44, 5.38, 10.03], [4.64, 0.03, 10.92], [3.71, 3.93, 10.93], [4.27, 5.82, 10.94], [4.07, 1.92, 10.94], [2.84, 6.1, 12.2], [5.51, 2.2, 12.2], [1.51, 4.0, 12.25], [1.27, 0.1, 12.25], [5.47, 5.78, 12.55], [2.87, 1.88, 12.55], [0.09, 0.25, 14.3], [2.69, 4.15, 14.3], [4.05, 2.03, 14.59], [4.29, 5.93, 14.59], [2.73, 7.74, 14.64], [0.06, 3.84, 14.64], [1.3, 0.18, 15.9], [1.48, 4.08, 15.9], [0.92, 6.01, 15.91], [1.86, 2.11, 15.91], [3.25, 4.61, 16.75], [5.09, 0.71, 16.75], [2.31, 7.71, 17.56], [0.47, 3.81, 17.56], [4.64, 6.32, 18.4], [3.7, 2.42, 18.4], [4.26, 4.35, 18.41], [4.08, 0.45, 18.41], [2.84, 4.59, 19.67], [5.51, 0.69, 19.67], [1.51, 2.49, 19.72], [1.27, 6.39, 19.72], [5.47, 4.27, 20.01], [2.87, 0.37, 20.01], [0.09, 6.54, 21.76], [2.69, 2.64, 21.76], [4.05, 0.52, 22.06], [4.29, 4.42, 22.06], [2.73, 6.23, 22.11], [0.06, 2.33, 22.11], [1.3, 6.47, 23.38], [1.49, 2.56, 23.35], [0.97, 4.49, 23.39], [1.84, 0.6, 23.36], [3.33, 3.0, 24.12], [5.06, 6.97, 24.2], [2.3, 6.3, 25.07], [0.48, 2.28, 25.05], [4.74, 4.8, 25.75], [3.66, 0.89, 25.97], [4.24, 2.95, 25.84], [4.1, 6.79, 25.9], [2.64, 3.23, 26.75], [0.11, 7.1, 26.94], [1.5, 1.2, 27.02], [1.16, 4.99, 27.19], [5.27, 2.79, 27.57], [3.16, 6.15, 27.56], [2.9, 3.36, 46.67], [4.55, 2.57, 46.9], [5.52, 3.24, 45.36], [1.78, 2.58, 45.32], [2.73, 3.23, 43.71], [2.72, 5.19, 43.74], [5.5, 3.23, 42.15], [1.79, 2.58, 42.15], [2.72, 3.23, 40.56], [2.72, 5.18, 40.56], [1.79, 0.63, 38.98], [1.79, 2.58, 38.98], [2.72, 3.23, 37.39], [4.57, 2.58, 37.39], [5.5, 3.23, 35.8], [1.79, 2.58, 35.8], [2.72, 3.24, 34.21], [2.72, 5.19, 34.19], [5.5, 3.24, 32.63], [1.79, 2.59, 32.62], [2.72, 3.27, 30.97], [2.75, 5.2, 30.92], [5.5, 3.19, 29.5], [1.72, 2.48, 29.48], [4.76, 0.76, 46.67], [0.85, 7.77, 46.9], [1.81, 0.64, 45.36], [3.63, 7.77, 45.32], [4.58, 0.63, 43.71], [4.58, 2.59, 43.74], [1.79, 0.63, 42.15], [3.64, 7.78, 42.15], [4.58, 0.63, 40.56], [4.57, 2.58, 40.56], [3.65, 5.83, 38.98], [3.64, 7.78, 38.98], [4.58, 0.63, 37.39], [0.86, 7.78, 37.39], [1.79, 0.63, 35.8], [3.64, 7.78, 35.8], [4.58, 0.63, 34.24], [4.57, 2.58, 34.22], [1.81, 0.63, 32.75], [3.64, 7.78, 32.68], [4.61, 0.66, 31.11], [4.54, 2.59, 31.05], [2.04, 0.72, 30.0], [3.69, 0.09, 29.56], [1.05, 5.96, 46.67], [2.7, 5.17, 46.9], [3.66, 5.84, 45.36], [5.49, 5.18, 45.32], [0.88, 5.83, 43.71], [0.87, 7.79, 43.74], [3.65, 5.83, 42.15], [5.5, 5.18, 42.15], [0.87, 5.83, 40.56], [0.86, 7.78, 40.56], [5.5, 3.23, 38.98], [5.5, 5.18, 38.98], [0.87, 5.83, 37.39], [2.72, 5.18, 37.39], [3.65, 5.83, 35.8], [5.5, 5.18, 35.8], [0.87, 5.82, 34.21], [0.85, 7.77, 34.26], [3.65, 5.82, 32.58], [5.5, 5.18, 32.62], [0.88, 5.77, 30.99], [0.84, 7.72, 31.18], [3.84, 6.02, 29.38], [5.53, 5.13, 29.42]], "largest_force_eV_per_A": 0.019}, "run_times": ["structure search with the learned potential PET-MAD and D3 (144 atoms): 344 s on 16 vCPUs (AMD EPYC).", "r²SCAN+rVV10 potentials and edges of a bulk crystal in our DFT code, 2 runs (2 to 24 atoms): 6 to 8 s each on 16 vCPUs (AMD EPYC).", "HSE06 band edges of a bulk crystal in our DFT code (24 atoms): 14 s on 60 vCPUs (AMD EPYC).", "HSE06 band edges of a bulk crystal in our DFT code (2 atoms): 4 s on 16 vCPUs (AMD EPYC).", "r²SCAN+rVV10 relaxation of a slab in our DFT code, 3 runs (72 to 144 atoms): 92 to 532 s each on 16 vCPUs (Intel Xeon).", "r²SCAN+rVV10 single point of a slab in our DFT code, 3 runs (72 to 144 atoms): 56 to 200 s each on 16 vCPUs (Intel Xeon)."]}